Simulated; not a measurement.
{"material": "F-43m CdS(111)A on R-3c Fe₂O₃(0001)", "family": "junctions of semiconductors and insulators", "design": {"substrate": "Fe2O3", "film": "CdS F-43m", "fit": 1}, "method": "One abrupt interface between two stoichiometric slabs in vacuum, at 0 K, with the film strained to the substrate. Indices are on the axes of each space group's standard setting. Each crystal was relaxed beforehand in r²SCAN+rVV10 in VASP. The learned potential PET-MAD ranked its faces and endings, and with D3 chose the arrangement, and but for magnetic metals and some other magnets set the film's thinning and inner displacements and each slab's far face, which DFT holds as they are. r²SCAN+rVV10 in our DFT code (PAW, 480 eV, dipole correction) relaxed up to 6 Å on each side of the interface, and the same atoms of each slab alone, for up to three pairs of endings. The values are those of the pair with the highest work of separation less the cost of its two cuts, which is the potential's less what the bare slabs gain in DFT. Band edges are those of the unstrained bulk crystals in HSE06, plus any spin–orbit shift from r²SCAN in VASP, lined up by the atoms' potentials in each slab's middle, and followed to the interface along any field there.", "check_against_measurements": {"summary": "The valence offsets were compared with published measurements on 103 pairs, whatever face was measured, and the conduction offsets on 40, many of them derived from measured gaps. They were 0.91 and 0.93 eV off (root mean square). Half of the valence offsets were within 0.38 eV, but 19 missed by over 1 eV, and the worst by 3.9 eV. Sorted afterwards, those with a face that is said to be made neutral by a partly filled plane, or with a warning of a field, did no better than predicting no change, and those with a gap of over 6 eV were about 1.2 eV off. The work and the dipole are unchecked. About a fifth of the library was added after this comparison: most of its magnets, ordered alloys and semimetals, every crystal of over 24 atoms, and those with Pr, Nd or a noble gas.", "properties": {"valence offset": {"bar": "missed, with a mean error in a change of 0.92 eV, against a bar of 0.35 and 1.76 for predicting no change", "least_change_taken_as_resolved": "0.95 eV"}, "conduction offset": {"bar": "missed, with a mean error in a change of 0.70 eV, against a bar of 0.35 and 1.42 for predicting no change", "least_change_taken_as_resolved": "0.95 eV"}}}, "known_limit": "Our DFT code often warns that a k-mesh, which is shifted off Γ, lacks the crystal's symmetry. For 107 bulk crystals with that warning, the HSE06 gaps were within 0.1 eV of VASP's. Its effect on the slabs is untested.", "warnings": ["HSE06 can miss a magnet's gap by over 1 eV. It makes those of iron(III)'s and chromium(III)'s oxides too wide, and those of manganese(II)'s compounds too narrow.", "Nothing tests how far the two crystals would react in time, or whether this interface could be grown. Other faces, endings or oxygen contents can give very different values."], "caution": "Some of these results are doubtful; see the notes after them.", "substrate": {"formula": "Fe2O3", "space_group": "R-3c", "lattice_lengths_A": [4.993, 4.993, 13.698], "face": "(0001)", "cells_in_the_ending": 1, "outer_planes_before_relaxing": "Fe, O₃ at 0.8 Å, Fe at 1.7 Å, Fe at 2.3 Å", "on_the_relaxed_bare_face": "each element's outermost atom lies at a depth of 0.0 Å for Fe and 0.3 Å for O", "space_group_note": "The group is that without the spins. The cell was relaxed in a magnetic order of lower symmetry.", "hse06_gap_eV": 3.44, "r2scan_rvv10_gap_without_spin_orbit_coupling_eV": 1.54, "spin_orbit_coupling_included": false, "bare_ionisation_energy_eV": 5.93, "bare_electron_affinity_eV": 2.49}, "film": {"formula": "CdS", "space_group": "F-43m", "lattice_lengths_A": [5.862, 5.862, 5.862], "face": "(111)A", "cells_in_the_ending": 4, "outer_planes_before_relaxing": "Cd₃, S₄ at 0.8 Å", "on_the_relaxed_bare_face": "each element's outermost atom lies at a depth of 0.0 Å for Cd and 0.1 Å for S", "note": "The lattice lengths are the unstrained crystal's, and the bare levels the strained film's.", "hse06_gap_eV": 2.11, "r2scan_rvv10_gap_without_spin_orbit_coupling_eV": 1.5, "spin_orbit_coupling_included": true, "bare_ionisation_energy_eV": 6.08, "bare_electron_affinity_eV": 3.97}, "fit": "4 cells of CdS(111)A on 3 of Fe₂O₃(0001), with [1-10] along [10-10], in 64.8 Å² and 206 atoms; the film is strained by +4.3% and +4.3% in the plane and −3.9% along its normal", "values": {"valence_offset_eV": 0.16, "conduction_offset_eV": -1.17, "work_of_separation_J_per_m2": 1.17, "shortest_distance_across_A": 2.29, "interface_dipole_eV": 0.31, "alignment": "straddling (type I), with the lower conduction edge in CdS and the higher valence edge in CdS"}, "standard_errors": {"valence_offset_eV": 0.06, "conduction_offset_eV": 0.06, "interface_dipole_eV": 0.06}, "definitions": {"valence_offset_eV": "The film's valence edge less the substrate's.", "conduction_offset_eV": "The film's conduction edge less the substrate's.", "work_of_separation_J_per_m2": "The energy to part the interface into two relaxed slabs, with the film still strained.", "shortest_distance_across_A": "The shortest distance between an atom of the substrate and one of the film.", "interface_dipole_eV": "How far joining raises the film's levels against the substrate's, from where a common vacuum level puts them.", "standard_errors": "Rough allowances for tied endings, a field in a slab, charge in r²SCAN's bands or a semimetal's gap on the k-mesh. They aren't statistical, and leave out the method's own error."}, "search": ["the learned potential PET-MAD, with D3's dispersion, relaxed 32 placings of 2 pairs of endings, and has a work of separation of 0.98 J/m² for this one", "Fe₂O₃ ends, before relaxing and in one cell of its face, in Fe, O₃ at 0.8 Å, Fe at 1.7 Å, Fe at 2.3 Å", "CdS(111)A is made neutral by a partly filled outer plane, and ends, before relaxing and in 4 cells of its face, in Cd₃, S₄ at 0.8 Å", "the potential has no spin, and was given Ga in place of Fe"], "other_endings": ["in the same DFT with CdS ending in S, Cd₄ at 2.5 Å, which ranks 0.67 J/m² behind: valence offset −0.73 eV, conduction offset −2.07 eV, dipole −0.04 eV and work of separation 0.59 J/m², with a bare ionisation energy of 6.62 eV for CdS and S–Fe nearest across (its joined cell's furthest atom, of S, moved 2.90 Å; less sure, for a field in a slab, a rearranged joined cell and a rearranged bare slab)"], "bonding": "shortest distance across 2.29 Å (Cd–O, the film's atom first); contacts within 1.17 times their covalent radii and 0.7 Å of both atoms' shortest: Cd–O 4.6 per nm² at 2.29–2.43 Å, S–Fe 4.6 per nm² at 2.31–2.43 Å, Cd–Fe 1.5 per nm² at 3.13 Å", "magnetism": ["bulk Fe₂O₃ is antiferromagnetic, with 3.9 µB on Fe, which came lowest from 10 collinear starts in VASP's r²SCAN before it was relaxed, by 102 meV for each magnetic atom; longer and non-collinear orders weren't tried, and the real crystal's may differ", "in our DFT code's spheres, which differ from VASP's, its magnetic atoms nearest the interface have 3.3 to 3.4 µB on Fe, against 3.3 µB on Fe at the bare face; inside the slab they have 3.7 µB on Fe", "Fe₂O₃'s cells are counted as magnetic ones, and its slab's moments needn't cancel", "with spins started as in the bulk, the joined cell has 0.0 µB, and its parts 0.0"], "moments_of_the_structures_atoms_bohr_magnetons": [3.33, -0.02, -0.02, -0.02, -3.63, -3.76, 0.04, 0.03, 0.03, 3.68, 3.69, 0.0, 0.0, 0.0, -3.68, -3.69, -0.0, -0.0, 0.0, 3.69, 3.69, -0.0, -0.0, 0.0, -3.69, -3.69, 0.0, -0.0, 0.0, 3.69, 3.69, -0.0, 0.0, 0.0, -3.69, -3.69, 0.0, 0.0, 0.0, 3.66, 3.68, 0.02, 0.0, 0.01, -3.73, -3.7, 0.01, -0.07, -0.0, 3.32, 3.33, -0.02, -0.02, -0.02, -3.63, -3.76, 0.04, 0.03, 0.03, 3.68, 3.69, 0.0, 0.0, 0.0, -3.68, -3.69, 0.0, -0.0, 0.0, 3.69, 3.69, 0.0, -0.0, 0.0, -3.69, -3.69, 0.0, -0.0, 0.0, 3.69, 3.69, 0.0, 0.0, 0.0, -3.69, -3.69, 0.0, -0.0, -0.0, 3.68, 3.67, -0.0, -0.0, 0.01, -3.71, -3.66, -0.01, 0.01, -0.01, 3.39, 3.33, -0.02, -0.02, -0.02, -3.63, -3.76, 0.03, 0.03, 0.03, 3.68, 3.69, 0.0, 0.0, 0.0, -3.68, -3.69, -0.0, -0.0, 0.0, 3.69, 3.69, 0.0, -0.0, 0.0, -3.69, -3.69, -0.0, -0.0, 0.0, 3.69, 3.69, 0.0, -0.0, -0.0, -3.69, -3.69, -0.0, 0.0, 0.0, 3.69, 3.67, -0.0, -0.01, -0.02, -3.72, -3.6, -0.01, -0.0, -0.0, 3.41, 0.0, 0.0, 0.0, -0.0, 0.0, 0.0, -0.0, -0.0, 0.0, 0.0, 0.0, 0.0, 0.0, 0.0, 0.0, 0.0, 0.0, 0.0, 0.0, 0.0, 0.0, 0.0, 0.0, 0.0, 0.0, 0.0, 0.0, 0.0, 0.0, 0.0, 0.0, 0.0, 0.0, 0.0, 0.0, 0.0, 0.0, 0.0, 0.0, 0.0, 0.0, 0.01, 0.01, 0.01, 0.01, 0.01, 0.01, 0.0, 0.0, 0.1, 0.06, 0.01, 0.04, 0.0, 0.0, 0.01], "structure": {"cell_A": [[0.0, 8.647, 0.0], [-7.489, -4.324, 0.0], [0.0, 0.0, 57.6]], "symbols": "Fe O O O Fe Fe O O O Fe Fe O O O Fe Fe O O O Fe Fe O O O Fe Fe O O O Fe Fe O O O Fe Fe O O O Fe Fe O O O Fe Fe O O O Fe Fe O O O Fe Fe O O O Fe Fe O O O Fe Fe O O O Fe Fe O O O Fe Fe O O O Fe Fe O O O Fe Fe O O O Fe Fe O O O Fe Fe O O O Fe Fe O O O Fe Fe O O O Fe Fe O O O Fe Fe O O O Fe Fe O O O Fe Fe O O O Fe Fe O O O Fe Fe O O O Fe Fe O O O Fe Fe O O O Fe Cd S S S S Cd Cd Cd Cd S S S S Cd Cd Cd Cd S S S S Cd Cd Cd Cd S S S S Cd Cd Cd Cd S S S S Cd Cd Cd Cd S S S S Cd Cd Cd Cd S S S S Cd Cd Cd", "substrate_atoms": 150, "positions_from_the_learned_potential_A": [[-4.99, 0.0, 7.02], [-1.67, 2.76, 7.15], [-4.05, 1.5, 7.15], [-1.77, 0.06, 7.15], [-4.99, 2.88, 8.03], [-2.5, 1.44, 8.39], [-5.77, 1.54, 9.38], [-3.45, 2.88, 9.39], [-5.76, 4.22, 9.39], [-2.5, 4.32, 10.25], [-4.99, 2.88, 10.79], [-4.23, 1.33, 11.63], [-1.53, 0.0, 11.63], [-6.72, 3.0, 11.63], [-2.5, 1.44, 12.47], [-4.99, 0.0, 13.08], [-3.26, 0.11, 13.91], [-0.96, 1.44, 13.91], [-3.26, 2.77, 13.91], [-4.99, 2.88, 14.75], [-2.5, 1.44, 15.36], [-4.23, 4.21, 16.2], [-6.53, 2.88, 16.2], [-4.23, 1.55, 16.2], [-2.5, 4.32, 17.03], [-4.99, 2.88, 17.64], [-3.26, 3.0, 18.48], [-3.46, 0.0, 18.48], [-5.76, 1.33, 18.48], [-2.5, 1.44, 19.32], [-4.99, 0.0, 19.93], [-1.73, 2.77, 20.76], [-4.03, 1.44, 20.76], [-1.73, 0.11, 20.76], [-4.99, 2.88, 21.6], [-2.5, 1.44, 22.21], [-5.76, 1.55, 23.05], [-3.46, 2.88, 23.05], [-5.76, 4.21, 23.05], [-2.5, 4.32, 23.84], [-4.99, 2.87, 24.45], [-4.22, 1.32, 25.3], [-1.55, 0.0, 25.34], [-6.74, 3.0, 25.33], [-2.47, 1.47, 26.27], [-5.03, -0.02, 26.6], [-3.41, 0.1, 27.64], [-0.91, 1.46, 27.5], [-3.15, 2.83, 27.43], [-4.85, 2.84, 27.94], [-7.49, -4.32, 7.02], [-4.16, -1.56, 7.15], [-6.55, -2.82, 7.15], [-4.26, 4.39, 7.15], [-7.49, -1.44, 8.03], [-4.99, -2.88, 8.39], [-0.77, 1.54, 9.38], [-5.94, -1.44, 9.39], [-0.77, 4.22, 9.39], [-4.99, -0.0, 10.25], [-0.0, 2.88, 10.79], [-6.72, -3.0, 11.63], [-4.03, 4.32, 11.63], [-1.73, 3.0, 11.63], [-4.99, -2.88, 12.47], [-7.49, -4.32, 13.08], [-5.76, 4.44, 13.91], [-3.46, 5.76, 13.91], [-5.76, -1.55, 13.91], [-0.0, 2.88, 14.75], [-4.99, -2.88, 15.36], [-6.72, -0.11, 16.2], [-1.53, 2.88, 16.2], [-6.72, -2.77, 16.2], [-4.99, -0.0, 17.03], [-7.49, -1.44, 17.64], [-5.76, -1.33, 18.48], [-5.95, 4.32, 18.48], [-0.77, 1.33, 18.48], [-4.99, -2.88, 19.32], [-7.49, -4.32, 19.93], [-4.23, -1.55, 20.76], [-6.53, -2.88, 20.76], [-4.23, 4.44, 20.76], [-0.0, 2.88, 21.6], [-4.99, -2.88, 22.21], [-0.77, 1.55, 23.05], [-5.95, -1.44, 23.05], [-0.77, 4.21, 23.05], [-4.99, 0.0, 23.86], [-0.0, 2.88, 24.45], [-6.71, -3.01, 25.29], [-4.05, 4.33, 25.24], [-1.74, 3.0, 25.22], [-5.0, 5.75, 26.2], [-0.02, 0.02, 26.68], [-5.78, 4.39, 27.55], [-3.49, 5.7, 27.44], [-5.78, -1.52, 27.6], [-0.08, 2.99, 28.05], [-2.5, 4.32, 7.02], [-6.66, 2.76, 7.15], [-1.56, 5.82, 7.15], [-6.76, 0.06, 7.15], [-2.5, 7.21, 8.03], [-0.0, 5.76, 8.39], [-3.27, 5.87, 9.38], [-0.95, 7.2, 9.39], [-3.27, -0.1, 9.39], [-0.0, 8.65, 10.25], [-2.5, -1.44, 10.79], [-1.73, 5.65, 11.63], [-6.53, 0.0, 11.63], [-4.23, -1.33, 11.63], [-0.0, 5.76, 12.47], [-2.5, 4.32, 13.08], [-0.77, 4.44, 13.91], [-5.95, 1.44, 13.91], [-0.77, 7.09, 13.91], [-2.5, -1.44, 14.75], [-7.49, 1.44, 15.36], [-1.73, -0.11, 16.2], [-4.03, -1.44, 16.2], [-1.73, 5.88, 16.2], [-0.0, -0.0, 17.03], [-2.5, -1.44, 17.64], [-0.77, 7.32, 18.48], [-0.96, 4.32, 18.48], [-3.26, 5.65, 18.48], [-0.0, 5.76, 19.32], [-2.5, 4.32, 19.93], [-6.72, 2.77, 20.76], [-1.53, 5.76, 20.76], [-6.72, 0.11, 20.76], [-2.5, -1.44, 21.6], [-7.49, 1.44, 22.21], [-3.26, 5.88, 23.05], [-0.96, 7.21, 23.05], [-3.26, -0.11, 23.05], [-7.49, 4.32, 23.87], [-2.5, -1.43, 24.44], [-1.72, 5.69, 25.25], [-6.52, 0.01, 25.28], [-4.25, -1.33, 25.29], [-0.01, 5.77, 26.23], [-2.49, 4.35, 26.56], [-0.85, 4.51, 27.43], [-5.92, 1.4, 27.55], [-0.78, 7.16, 27.62], [-2.58, -1.49, 28.01], [-2.45, 4.37, 50.58], [-3.63, 2.31, 49.74], [-3.63, 6.42, 49.74], [-7.44, -4.27, 49.89], [-0.08, 4.37, 49.73], [-1.1, 2.02, 48.91], [-1.1, 6.72, 48.91], [-5.16, 4.36, 48.91], [-4.94, 0.04, 49.21], [-1.19, 2.21, 46.39], [-1.19, 6.54, 46.39], [-4.94, 4.37, 46.39], [-4.94, 0.05, 46.62], [-6.19, -2.11, 45.76], [-6.19, 2.21, 45.76], [-2.44, 4.37, 45.76], [-2.44, 0.05, 45.76], [-6.19, -2.11, 43.21], [-6.19, 2.21, 43.21], [-2.44, 4.37, 43.21], [-2.44, 0.05, 43.21], [-3.69, -2.11, 42.51], [-3.69, 2.21, 42.51], [-7.44, 0.05, 42.51], [-7.44, -4.27, 42.51], [-3.69, -2.11, 39.96], [-3.69, 2.21, 39.96], [-7.44, 0.05, 39.96], [-7.44, -4.27, 39.96], [-1.2, 6.53, 39.26], [-1.2, 2.21, 39.26], [-4.94, 0.05, 39.26], [-4.94, 4.37, 39.26], [-1.19, 6.53, 36.71], [-1.19, 2.21, 36.71], [-4.94, 0.05, 36.71], [-4.94, 4.37, 36.71], [-6.19, 2.21, 36.01], [-6.19, -2.11, 36.01], [-2.44, 0.05, 36.01], [-2.44, 4.37, 36.01], [-6.26, 2.13, 33.48], [-6.04, -2.16, 33.48], [-2.43, 0.18, 33.47], [-2.41, 4.35, 33.44], [-3.78, 2.28, 32.76], [-3.53, 6.61, 32.87], [-7.37, 4.37, 32.75], [-7.41, -0.13, 32.75], [-4.65, 2.66, 30.28], [-3.35, -1.88, 30.27], [-0.17, 0.37, 30.33], [-7.18, -0.23, 30.21], [-7.37, 2.26, 29.69], [-5.4, 5.5, 29.52], [-4.62, 0.22, 29.74]], "relaxed_positions_A": [[-4.99, 0.0, 7.02], [-1.67, 2.76, 7.15], [-4.05, 1.5, 7.15], [-1.77, 0.06, 7.15], [-4.99, 2.88, 8.03], [-2.5, 1.44, 8.39], [-5.77, 1.54, 9.38], [-3.45, 2.88, 9.39], [-5.76, 4.22, 9.39], [-2.5, 4.32, 10.25], [-4.99, 2.88, 10.79], [-4.23, 1.33, 11.63], [-1.53, 0.0, 11.63], [-6.72, 3.0, 11.63], [-2.5, 1.44, 12.47], [-4.99, 0.0, 13.08], [-3.26, 0.11, 13.91], [-0.96, 1.44, 13.91], [-3.26, 2.77, 13.91], [-4.99, 2.88, 14.75], [-2.5, 1.44, 15.36], [-4.23, 4.21, 16.2], [-6.53, 2.88, 16.2], [-4.23, 1.55, 16.2], [-2.5, 4.32, 17.03], [-4.99, 2.88, 17.64], [-3.26, 3.0, 18.48], [-3.46, 0.0, 18.48], [-5.76, 1.33, 18.48], [-2.5, 1.44, 19.32], [-4.99, 0.0, 19.93], [-1.73, 2.77, 20.76], [-4.03, 1.44, 20.76], [-1.73, 0.11, 20.76], [-4.99, 2.88, 21.6], [-2.5, 1.44, 22.21], [-5.76, 1.55, 23.05], [-3.46, 2.88, 23.05], [-5.76, 4.21, 23.05], [-2.5, 4.32, 23.84], [-4.99, 2.87, 24.49], [-4.21, 1.32, 25.33], [-1.56, -0.01, 25.37], [-6.72, 2.98, 25.36], [-2.48, 1.45, 26.28], [-5.03, -0.03, 26.67], [-3.39, 0.08, 27.69], [-0.89, 1.48, 27.55], [-3.18, 2.83, 27.48], [-4.85, 2.85, 28.09], [-7.49, -4.32, 7.02], [-4.16, -1.56, 7.15], [-6.55, -2.82, 7.15], [-4.26, 4.39, 7.15], [-7.49, -1.44, 8.03], [-4.99, -2.88, 8.39], [-0.77, 1.54, 9.38], [-5.94, -1.44, 9.39], [-0.77, 4.22, 9.39], [-4.99, -0.0, 10.25], [-0.0, 2.88, 10.79], [-6.72, -3.0, 11.63], [-4.03, 4.32, 11.63], [-1.73, 3.0, 11.63], [-4.99, -2.88, 12.47], [-7.49, -4.32, 13.08], [-5.76, 4.44, 13.91], [-3.46, 5.76, 13.91], [-5.76, -1.55, 13.91], [0.0, 2.88, 14.75], [-4.99, -2.88, 15.36], [-6.72, -0.11, 16.2], [-1.53, 2.88, 16.2], [-6.72, -2.77, 16.2], [-4.99, 0.0, 17.03], [-7.49, -1.44, 17.64], [-5.76, -1.33, 18.48], [-5.95, 4.32, 18.48], [-0.77, 1.33, 18.48], [-4.99, -2.88, 19.32], [-7.49, -4.32, 19.93], [-4.23, -1.55, 20.76], [-6.53, -2.88, 20.76], [-4.23, 4.44, 20.76], [0.0, 2.88, 21.6], [-4.99, -2.88, 22.21], [-0.77, 1.55, 23.05], [-5.95, -1.44, 23.05], [-0.77, 4.21, 23.05], [-4.99, 0.0, 23.87], [-0.0, 2.88, 24.48], [-6.71, -2.99, 25.33], [-4.06, 4.34, 25.28], [-1.74, 2.97, 25.26], [-5.0, 5.75, 26.23], [-0.02, 0.02, 26.74], [-5.77, 4.38, 27.62], [-3.44, 5.73, 27.49], [-5.79, -1.51, 27.69], [-0.09, 2.97, 28.24], [-2.5, 4.32, 7.02], [-6.66, 2.76, 7.15], [-1.56, 5.82, 7.15], [-6.76, 0.06, 7.15], [-2.5, 7.21, 8.03], [-0.0, 5.76, 8.39], [-3.27, 5.87, 9.38], [-0.95, 7.2, 9.39], [-3.27, -0.1, 9.39], [-0.0, 8.65, 10.25], [-2.5, -1.44, 10.79], [-1.73, 5.65, 11.63], [-6.53, 0.0, 11.63], [-4.23, -1.33, 11.63], [0.0, 5.76, 12.47], [-2.5, 4.32, 13.08], [-0.77, 4.44, 13.91], [-5.95, 1.44, 13.91], [-0.77, 7.09, 13.91], [-2.5, -1.44, 14.75], [-7.49, 1.44, 15.36], [-1.73, -0.11, 16.2], [-4.03, -1.44, 16.2], [-1.73, 5.88, 16.2], [0.0, 0.0, 17.03], [-2.5, -1.44, 17.64], [-0.77, 7.32, 18.48], [-0.96, 4.32, 18.48], [-3.26, 5.65, 18.48], [0.0, 5.76, 19.32], [-2.5, 4.32, 19.93], [-6.72, 2.77, 20.76], [-1.53, 5.76, 20.76], [-6.72, 0.11, 20.76], [-2.5, -1.44, 21.6], [-7.49, 1.44, 22.21], [-3.26, 5.88, 23.05], [-0.96, 7.21, 23.05], [-3.26, -0.11, 23.05], [-7.48, 4.32, 23.88], [-2.5, -1.43, 24.48], [-1.7, 5.68, 25.29], [-6.54, 0.01, 25.32], [-4.24, -1.35, 25.32], [0.0, 5.77, 26.26], [-2.48, 4.34, 26.62], [-0.82, 4.43, 27.49], [-5.9, 1.41, 27.63], [-0.78, 7.14, 27.68], [-2.57, -1.49, 28.17], [-2.44, 4.39, 50.65], [-3.63, 2.33, 49.82], [-3.63, 6.44, 49.81], [-7.43, -4.26, 49.97], [-0.07, 4.39, 49.81], [-1.09, 2.04, 48.98], [-1.09, 6.74, 48.99], [-5.15, 4.38, 48.99], [-4.94, 0.06, 49.29], [-1.19, 2.23, 46.47], [-1.19, 6.56, 46.46], [-4.94, 4.39, 46.47], [-4.93, 0.07, 46.7], [-6.18, -2.09, 45.84], [-6.18, 2.23, 45.84], [-2.44, 4.39, 45.84], [-2.44, 0.07, 45.84], [-6.18, -2.09, 43.29], [-6.18, 2.23, 43.29], [-2.44, 4.39, 43.29], [-2.44, 0.07, 43.29], [-3.69, -2.09, 42.59], [-3.69, 2.23, 42.59], [-7.43, 0.07, 42.59], [-7.43, -4.26, 42.59], [-3.68, -2.09, 40.04], [-3.68, 2.23, 40.04], [-7.43, 0.07, 40.04], [-7.43, -4.25, 40.04], [-1.19, 6.55, 39.34], [-1.19, 2.23, 39.34], [-4.93, 0.07, 39.34], [-4.93, 4.39, 39.34], [-1.19, 6.55, 36.79], [-1.19, 2.23, 36.79], [-4.93, 0.07, 36.79], [-4.93, 4.39, 36.79], [-6.18, 2.23, 36.08], [-6.18, -2.09, 36.08], [-2.44, 0.07, 36.08], [-2.44, 4.39, 36.08], [-6.27, 2.16, 33.56], [-6.05, -2.15, 33.56], [-2.44, 0.18, 33.55], [-2.41, 4.36, 33.52], [-3.77, 2.29, 32.83], [-3.55, 6.61, 32.95], [-7.39, 4.38, 32.81], [-7.4, -0.08, 32.84], [-4.56, 2.67, 30.38], [-3.4, -1.9, 30.38], [-0.2, 0.38, 30.38], [-7.2, -0.15, 30.32], [-7.35, 2.29, 29.73], [-5.42, 5.48, 29.59], [-4.65, 0.22, 29.77]], "largest_force_eV_per_A": 0.055}, "notes_on_the_results": {"warnings": ["The slab of CdS carries a field, by which its levels are put 0.40 eV higher at the interface than in its middle. The values are less sure for that.", "CdS's bare levels, and so the dipole, are those of its partly filled plane, and may be far from a real surface's. So may the line-up, where the crystals hardly bond.", "The joined cell has rearranged, moving an atom of Cd in CdS by 1.3 Å, and another search could end elsewhere."]}, "run_times": ["structure search with the learned potential PET-MAD and D3 (206 atoms): 794 s on 16 vCPUs (AMD EPYC).", "r²SCAN+rVV10 potentials and edges of a bulk crystal in our DFT code, 2 runs (2 to 10 atoms): 8 to 13 s each on 16 vCPUs (AMD EPYC, Intel Xeon).", "HSE06 band edges of a bulk crystal in our DFT code, 2 runs (2 to 10 atoms): 7 to 16 s each on 16 vCPUs (AMD EPYC, Intel Xeon).", "r²SCAN+rVV10 relaxation of a slab in our DFT code, 7 runs (56 to 206 atoms): 54 to 3,830 s each on 16 vCPUs (AMD EPYC, Intel Xeon).", "r²SCAN+rVV10 single point of a slab in our DFT code, 5 runs (56 to 206 atoms): 30 to 770 s each on 16 vCPUs (AMD EPYC, Intel Xeon)."]}